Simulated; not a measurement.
{"subject": "Segregation of S to the Σ11 (113)[1-10] symmetric tilt boundary of Ag (fcc)", "series": ["Guests at the Σ11 (113)[1-10] symmetric tilt boundary of Ag (fcc), in which the guest changes", "S at the grain boundaries of Ag (fcc), in which the boundary changes", "S at the Σ11 (113)[1-10] symmetric tilt boundary of fcc metals, in which the host changes"], "method": "Plane-wave PAW r²SCAN, at a cutoff of 420 eV, with no spin–orbit coupling, zero-point energy or entropy. The periodic cell has 110 sites and one guest for every 0.70 nm² of the boundary, 8.7 Å from its images. Its size is fixed, and its second boundary, whose atoms are held, is 13.8 Å away. The learned potential PET-MAD proposed forms at the boundary from 46 starts. r²SCAN relaxed 6 of those forms, mostly the likeliest to be lowest. The perfect crystal, in a cell of 108 sites, was searched likewise. The starts had the guest both on sites and in holes, and an atom that it replaces goes to the perfect crystal. A guest beside a vacancy wasn't tried, and a large one may lie lower there. Relaxations ran to 0.015 eV/Å, looser than the program's default, on 6 k-points with a Gaussian smearing of 0.25 eV. Each energy is a single point on 30 k-points, at a smearing of 0.15 eV, with a search for lower electronic states, extrapolated to no smearing. In those the program solves a few k-points and interpolates to the rest, which isn't its default, and the search's trials take a coarser mesh. The other cells' meshes are about as dense. The other methods are such single points on r²SCAN's lowest structures, scaled to their own volume of Ag: PBEsol (330 eV, lengths × 0.9869) and RPBE (330 eV, lengths × 1.0255). Neighbours are an element's atoms up to 1.25 times as far as its nearest. A segregation energy is a form's energy less that of the guest's lowest form in the perfect crystal, so a negative one means that the boundary binds it. Whether the guest would dissolve or precipitate isn't tested.", "known_errors": "In our tests on 14 cases in metals, twice the area moved the lowest segregation energy by 0.04 eV on average (6% of the mean size, and at most 0.20 eV), and the change in the work of separation by 0.05 eV on average (5% of the mean size, and at most 0.39 eV). Harder searches on other potentials found a form over 0.05 eV lower, in the bulk or at the boundary, in none of 40 random cases, and on the faces in 1 of 40.", "lab_check": "This sort missed its lab check, of segregation energies in metals. Differences between guests' enthalpies in one metal were off by 0.43 eV, or 139% of their measured size. The median of three of our higher-energy boundaries stood for a polycrystal. Ours is the lowest site's energy at 0 K, while a measurement is made hot, and averages over many sites.", "clean_boundary": {"method": "r²SCAN", "crystal": "fcc", "sigma": 11, "disorientation_deg": 50.48, "energy_J_m2": 0.181, "excess_volume_A": 0.16, "work_of_separation_J_m2": 1.95, "roomiest_hole_radius_A": 2.21, "roomiest_hole_radius_in_the_bulk_A": 2.05, "repeat_in_coincidence_cells": 1, "found_by": "A search of 4,305 trials on interatomic potentials, ranked by the learned PET-MAD, varied the grains' slide, the boundary's number of atoms and its repeat, at the crystal's composition. r²SCAN relaxed the lowest candidates, and this is the lowest of those that ended soundly, or the simplest that ties with it."}, "in_the_perfect_crystal": [{"form": "in place of Ag", "r²SCAN": {"site_without_the_guest": {"neighbours": "12 Ag at a mean 2.90 Å", "Voronoi_volume_A3": 17.3}, "guest_to_neighbours_A": {"Ag": [2.91, 2.91, 2.91, 2.91, 2.91, 2.92, 2.92, 2.92, 2.92, 2.92, 2.92, 2.93]}, "guest_Voronoi_volume_A3": 17.5, "largest_move_of_the_host_A": 0.02, "guest_Bader_charge_e": -0.69}}, {"form": "interstitial", "r²SCAN": {"nearest_site_of_the_clean_cell_A": 2.03, "guest_to_neighbours_A": {"Ag": [2.42, 2.42, 2.42, 2.43, 2.43, 2.43]}, "guest_Voronoi_volume_A3": 14.0, "largest_move_of_the_host_A": 0.39, "guest_Bader_charge_e": -0.67, "above_the_lowest_eV": 1.46}}], "at_the_boundary": [{"form": "in place of Ag, 1.4 Å from the plane", "such_places_per_nm2": 14.31, "r²SCAN": {"site_without_the_guest": {"neighbours": "11 Ag at a mean 2.89 Å", "Voronoi_volume_A3": 17.8}, "guest_to_neighbours_A": {"Ag": [2.7, 2.76, 2.76, 2.84, 2.85, 2.9, 2.91, 2.93, 2.93, 3.18, 3.19]}, "guest_Voronoi_volume_A3": 17.9, "largest_move_of_the_host_A": 0.13, "guest_Bader_charge_e": -0.7, "segregation_energy_eV": -0.09}}, {"form": "in place of Ag, on the plane (the roomiest site)", "such_places_per_nm2": 7.16, "r²SCAN": {"site_without_the_guest": {"neighbours": "12 Ag at a mean 2.94 Å", "Voronoi_volume_A3": 18.3}, "guest_to_neighbours_A": {"Ag": [2.77, 2.79, 2.89, 2.9, 2.92, 2.93, 2.96, 2.97, 3.14, 3.14, 3.16, 3.17]}, "guest_Voronoi_volume_A3": 18.7, "largest_move_of_the_host_A": 0.05, "guest_Bader_charge_e": -0.69, "segregation_energy_eV": 0.04}}, {"form": "in place of Ag, 2.5 Å from the plane", "such_places_per_nm2": 14.31, "r²SCAN": {"site_without_the_guest": {"neighbours": "12 Ag at a mean 2.91 Å", "Voronoi_volume_A3": 17.4}, "guest_off_that_site_A": 0.32, "guest_to_neighbours_A": {"Ag": [2.75, 2.75, 2.75, 2.75, 2.8, 2.92, 2.92, 3.07, 3.13, 3.13, 3.2, 3.2]}, "guest_Voronoi_volume_A3": 17.8, "largest_move_of_the_host_A": 0.07, "guest_Bader_charge_e": -0.69, "segregation_energy_eV": 0.06}}, {"form": "in place of Ag, 3.8 Å from the plane (the tightest site)", "such_places_per_nm2": 14.31, "r²SCAN": {"site_without_the_guest": {"neighbours": "12 Ag at a mean 2.90 Å", "Voronoi_volume_A3": 17.2}, "guest_to_neighbours_A": {"Ag": [2.84, 2.87, 2.88, 2.9, 2.91, 2.91, 2.92, 2.92, 2.92, 2.94, 2.94, 3.02]}, "guest_Voronoi_volume_A3": 17.5, "largest_move_of_the_host_A": 0.05, "guest_Bader_charge_e": -0.69, "segregation_energy_eV": 0.1}}, {"form": "interstitial, on the plane", "such_places_per_nm2": 7.16, "r²SCAN": {"nearest_site_of_the_clean_cell_A": 2.16, "guest_to_neighbours_A": {"Ag": [2.48, 2.48, 2.48, 2.48, 2.49, 2.49, 2.87, 2.89]}, "guest_Voronoi_volume_A3": 13.9, "largest_move_of_the_host_A": 0.32, "guest_Bader_charge_e": -0.7, "segregation_energy_eV": 0.45}}, {"form": "near a site of Ag, whose atom it has pushed into a hole, 2.6 Å from the plane", "such_places_per_nm2": 14.31, "r²SCAN": {"site_without_the_guest": {"neighbours": "11 Ag at a mean 2.89 Å", "Voronoi_volume_A3": 17.8}, "guest_off_that_site_A": 1.49, "guest_to_neighbours_A": {"Ag": [2.48, 2.48, 2.49, 2.49, 2.49, 2.49, 2.77, 3.01]}, "guest_Voronoi_volume_A3": 14.0, "largest_move_of_the_host_but_for_the_pushed_atom_A": 1.43, "guest_Bader_charge_e": -0.7, "segregation_energy_eV": 0.63}}], "lowest_form": {"segregation_energy_eV": {"r²SCAN": -0.09, "PBEsol": -0.13, "RPBE": -0.08}, "agreement": "The methods agree on the sign. In r²SCAN, PBEsol and RPBE the boundary binds the guest. They span 0.05 eV, or 38% of the largest."}, "cohesion": {"method": "The cell is parted at the weakest cut that was found for the clean boundary (others may be as weak) by 13 Å of vacuum, with a dipole correction, and relaxed. The change in the work of separation is the guest's energy on the faces less that in its lowest form at the boundary (Rice and Wang's measure), so a positive one strengthens it and a negative one embrittles it. This is ideal brittle parting, with no plasticity, and it matters only as far as the guest gathers there. r²SCAN relaxed 3 of the potential's forms on the faces.", "lab_check": "This sort passed its lab check, of the sign of a guest's effect on cohesion in metals. Most of those measurements are loose, and the size of the change is unchecked.", "with_the_guest_in_its_lowest_form_on_or_just_under_either_face": {"form": "added, 0.8 Å beyond the outermost plane of a face", "r²SCAN": {"guest_to_neighbours_A": {"Ag": [2.56, 2.56, 2.6, 2.6, 2.94]}, "largest_move_of_the_host_A": 0.11, "guest_Bader_charge_e": -0.7, "change_in_work_function_eV": 0.4, "segregation_energy_eV": -1.35}, "change_in_work_of_separation_eV_per_guest": {"r²SCAN": -1.26, "PBEsol": -1.28, "RPBE": -1.1}, "at_this_coverage": {"r²SCAN": {"J_m2": -0.29, "percent_of_the_clean_work": -14.8}}, "agreement": "The methods agree on the sign. In r²SCAN, PBEsol and RPBE it lowers the work of separation of the boundary. They span 0.18 eV, or 14% of the largest."}, "with_the_guest_left_where_that_cut_finds_it": {"form": "in place of Ag, 0.1 Å beneath the outermost plane of a face", "r²SCAN": {"site_without_the_guest": {"neighbours": "7 Ag at a mean 2.85 Å"}, "guest_to_neighbours_A": {"Ag": [2.71, 2.72, 2.75, 2.76, 2.78, 2.89, 2.91]}, "largest_move_of_the_host_A": 0.11, "guest_Bader_charge_e": -0.73, "change_in_work_function_eV": 0.11, "segregation_energy_eV": -1.09}, "change_in_work_of_separation_eV_per_guest": {"r²SCAN": -1.0, "PBEsol": -1.01, "RPBE": -0.82}, "at_this_coverage": {"r²SCAN": {"J_m2": -0.23, "percent_of_the_clean_work": -11.8}}, "agreement": "The methods agree on the sign. In r²SCAN, PBEsol and RPBE it lowers the work of this parting, which isn't the easiest. They span 0.19 eV, or 19% of the largest."}}, "structure": {"about": "The lowest form at the boundary, relaxed in r²SCAN, in Å, from the guest outwards. The boundary is normal to z.", "cell": [[7.257, 4.814, 0.0], [-7.257, 4.814, 0.0], [0.0, 0.0, 27.546]], "atoms": "S 0.00 0.00 0.00; Ag 0.00 -0.16 2.69; Ag -1.46 2.08 -1.09; Ag 1.47 2.08 -1.09; Ag -1.46 -0.57 -2.38; Ag 1.46 -0.57 -2.37; Ag -2.90 -0.15 0.09; Ag 2.91 -0.16 0.09; Ag 0.00 2.54 1.46; Ag 0.00 -2.74 -1.05; Ag -1.47 -2.41 1.47; Ag 1.48 -2.41 1.47; Ag 0.00 1.65 -3.60; Ag -2.91 -0.15 2.83; Ag 2.91 -0.15 2.83; Ag -2.91 2.48 1.46; Ag 2.92 2.48 1.46; Ag -2.91 -2.77 -1.07; Ag 2.92 -2.77 -1.07; Ag -1.44 2.04 3.97; Ag 1.45 2.04 3.97; Ag 0.00 -2.75 3.96; Ag 0.00 4.25 -2.37; Ag -2.90 1.62 -3.58; Ag 2.90 1.62 -3.58; Ag 0.00 -0.99 -4.83; Ag -4.35 -0.58 -2.37; Ag -1.44 -3.18 -3.56; Ag 1.45 -3.18 -3.56; Ag 4.36 -0.58 -2.37; Ag -1.43 -0.57 5.23; Ag 1.44 -0.57 5.23; Ag -2.90 -2.76 3.99; Ag 2.91 -2.76 3.99; Ag -2.89 -1.00 -4.84; Ag 2.90 -1.00 -4.83; Ag -5.79 -0.14 0.08; Ag 5.81 -0.14 0.08; Ag -1.45 3.82 -4.84; Ag 1.46 3.82 -4.84; Ag -1.45 1.20 -6.06; Ag 1.46 1.20 -6.06; Ag -5.80 -0.16 2.83; Ag 5.81 -0.16 2.83; Ag 0.00 1.62 6.47; Ag 0.00 4.24 5.28; Ag -4.35 -0.58 5.28; Ag 4.36 -0.58 5.28; Ag 0.00 -3.62 -6.04; Ag -2.89 1.62 6.47; Ag 2.90 1.62 6.47; Ag -1.45 -3.19 6.46; Ag 1.46 -3.19 6.46; Ag -4.35 1.20 -6.05; Ag 4.36 1.20 -6.05; Ag -1.44 -1.44 -7.31; Ag 1.45 -1.44 -7.31; Ag 0.00 -1.01 7.72; Ag 0.01 3.38 -7.31; Ag -2.89 -1.01 7.72; Ag 2.90 -1.01 7.72; Ag 0.01 0.76 -8.52; Ag -4.34 -1.44 -7.31; Ag 4.35 -1.44 -7.31; Ag -1.45 3.81 7.73; Ag 1.46 3.81 7.73; Ag -2.90 0.76 -8.51; Ag 2.91 0.76 -8.51; Ag -1.45 1.18 8.94; Ag 1.46 1.18 8.94; Ag 0.00 -3.63 8.94; Ag 0.01 -1.88 -9.81; Ag -4.35 1.18 8.94; Ag 4.36 1.18 8.94; Ag -5.80 0.76 -8.51; Ag 5.81 0.76 -8.51; Ag -1.45 2.94 -9.81; Ag 1.46 2.94 -9.81; Ag -2.90 -1.88 -9.81; Ag 2.91 -1.88 -9.81; Ag -1.44 -1.45 10.20; Ag 1.45 -1.45 10.20; Ag 0.01 3.37 10.21; Ag -1.45 0.32 -10.96; Ag 1.46 0.32 -10.96; Ag -4.35 -1.45 10.20; Ag 4.36 -1.45 10.20; Ag 0.01 0.75 11.40; Ag -2.90 0.75 11.40; Ag 2.91 0.75 11.40; Ag -4.35 0.32 -10.96; Ag 4.36 0.32 -10.96; Ag 0.01 -4.49 -10.96; Ag 0.01 2.52 -12.33; Ag -1.45 -2.29 -12.33; Ag 1.46 -2.29 -12.33; Ag -5.80 0.75 11.40; Ag 5.81 0.75 11.40; Ag 0.01 -1.88 12.70; Ag -2.90 2.52 -12.33; Ag 2.91 2.52 -12.33; Ag -1.45 2.93 12.69; Ag 1.46 2.93 12.69; Ag -2.90 -1.88 12.70; Ag 2.91 -1.88 12.70; Ag -1.45 0.32 -13.70; Ag 1.46 0.32 -13.70; Ag -4.35 0.32 -13.70; Ag 4.36 0.32 -13.70; Ag 0.01 -4.49 -13.70"}, "run_times": ["relaxations with the learned potential PET-MAD, which propose the guest's sites, 3 runs (108 to 110 atoms): 76 to 185 s each on 16 vCPUs (AMD EPYC, Intel Xeon).", "r²SCAN relaxation, 13 runs (108 to 111 atoms): 100 to 424 s each on 8 vCPUs (AMD EPYC, Intel Xeon).", "r²SCAN single point, with a search for lower electronic states, in the DFT code, 3 runs (108 to 109 atoms): 31 to 38 s each on one H200.", "PBEsol stresses of the perfect crystal, for its lattice, in the DFT code (1 atoms): 7 s on 16 vCPUs (AMD EPYC).", "PBEsol single point, with a search for lower electronic states, in the DFT code, 2 runs (108 atoms): 17 to 21 s each on one H200.", "RPBE stresses of the perfect crystal, for its lattice, in the DFT code (1 atoms): 5 s on 16 vCPUs (AMD EPYC).", "RPBE single point, with a search for lower electronic states, in the DFT code, 2 runs (108 atoms): 14 to 16 s each on one H200.", "r²SCAN single point, with a search for lower electronic states, in the DFT code, 7 runs (110 to 111 atoms): 411 to 1,286 s each on 16 vCPUs (AMD EPYC, Intel Xeon).", "PBEsol single point, with a search for lower electronic states, in the DFT code, 5 runs (110 to 111 atoms): 17 to 24 s each on one H100.", "RPBE single point, with a search for lower electronic states, in the DFT code, 5 runs (110 to 111 atoms): 18 to 32 s each on one H100.", "r²SCAN relaxation, 4 runs (110 to 111 atoms): 13 to 17 s each on one H100.", "r²SCAN single point, with a search for lower electronic states, in the DFT code, 3 runs (110 to 111 atoms): 44 to 47 s each on one H100."]}